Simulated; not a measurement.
{"material": "Fm-3m ThO₂(110) on Imma NiFe₂O₄(100) [spinel (110)]", "family": "junctions of semiconductors and insulators", "design": {"substrate": "NiFe2O4", "film": "ThO2", "fit": 1}, "method": "One abrupt interface between two stoichiometric slabs in vacuum, at 0 K, with the film strained to the substrate. Indices are on the axes of each space group's standard setting. Each crystal was relaxed beforehand in r²SCAN+rVV10 in VASP. The learned potential PET-MAD ranked its faces and endings, and with D3 chose the arrangement, and but for magnetic metals and some other magnets set the film's thinning and inner displacements and each slab's far face, which DFT holds as they are. r²SCAN+rVV10 in our DFT code (PAW, 480 eV, dipole correction) relaxed up to 6 Å on each side of the interface, and the same atoms of each slab alone, for up to three pairs of endings. The values are those of the pair with the highest work of separation less the cost of its two cuts, which is the potential's less what the bare slabs gain in DFT. Band edges are those of the unstrained bulk crystals in HSE06, plus any spin–orbit shift from r²SCAN in VASP, lined up by the atoms' potentials in each slab's middle, and followed to the interface along any field there.", "check_against_measurements": {"summary": "The valence offsets were compared with published measurements on 103 pairs, whatever face was measured, and the conduction offsets on 40, many of them derived from measured gaps. They were 0.91 and 0.93 eV off (root mean square). Half of the valence offsets were within 0.38 eV, but 19 missed by over 1 eV, and the worst by 3.9 eV. Sorted afterwards, those with a face that is said to be made neutral by a partly filled plane, or with a warning of a field, did no better than predicting no change, and those with a gap of over 6 eV were about 1.2 eV off. The work and the dipole are unchecked. About a fifth of the library was added after this comparison: most of its magnets, ordered alloys and semimetals, every crystal of over 24 atoms, and those with Pr, Nd or a noble gas.", "properties": {"valence offset": {"bar": "missed, with a mean error in a change of 0.92 eV, against a bar of 0.35 and 1.76 for predicting no change", "least_change_taken_as_resolved": "0.95 eV"}, "conduction offset": {"bar": "missed, with a mean error in a change of 0.70 eV, against a bar of 0.35 and 1.42 for predicting no change", "least_change_taken_as_resolved": "0.95 eV"}}}, "known_limit": "Our DFT code often warns that a k-mesh, which is shifted off Γ, lacks the crystal's symmetry. For 107 bulk crystals with that warning, the HSE06 gaps were within 0.1 eV of VASP's. Its effect on the slabs is untested.", "warnings": ["HSE06 can miss a magnet's gap by over 1 eV. It makes those of iron(III)'s and chromium(III)'s oxides too wide, and those of manganese(II)'s compounds too narrow.", "NiFe₂O₄ is an ordered cell, which stands for a crystal whose mixed atoms are usually disordered.", "Nothing tests how far the two crystals would react in time, or whether this interface could be grown. Other faces, endings or oxygen contents can give very different values."], "caution": "Some of these results are doubtful; see the notes after them.", "substrate": {"formula": "NiFe2O4", "space_group": "Imma", "lattice_lengths_A": [5.864, 5.865, 8.24], "face": "(100)", "cells_in_the_ending": 1, "outer_planes_before_relaxing": "FeO₂, Ni₂Fe₂O₄ at 1.5 Å, Fe₂O₄ at 3.0 Å (the cut goes through a plane of Fe₂O₄, and leaves it partly filled, with FeO₂)", "on_the_relaxed_bare_face": "each element's outermost atom lies at a depth of 0.0 Å for O, 0.2 Å for Fe and 1.5 Å for Ni", "hse06_gap_eV": 2.51, "r2scan_rvv10_gap_without_spin_orbit_coupling_eV": 0.65, "spin_orbit_coupling_included": false, "bare_ionisation_energy_eV": 6.82, "bare_electron_affinity_eV": 4.3}, "film": {"formula": "ThO2", "space_group": "Fm-3m", "lattice_lengths_A": [5.59, 5.59, 5.59], "face": "(110)", "cells_in_the_ending": 1, "outer_planes_before_relaxing": "ThO₂, ThO₂ at 2.0 Å", "on_the_relaxed_bare_face": "each element's outermost atom lies at a depth of 0.0 Å for O and 0.1 Å for Th", "note": "The lattice lengths are the unstrained crystal's, and the bare levels the strained film's.", "hse06_gap_eV": 6.03, "r2scan_rvv10_gap_without_spin_orbit_coupling_eV": 4.88, "spin_orbit_coupling_included": true, "bare_ionisation_energy_eV": 6.0, "bare_electron_affinity_eV": -0.04}, "fit": "2 cells of ThO₂(110) on 1 of NiFe₂O₄(100), with [001] along [010], in 48.3 Å² and 172 atoms; the film is strained by +4.9% and +4.2% in the plane and −4.3% along its normal", "values": {"valence_offset_eV": -1.17, "conduction_offset_eV": 2.35, "work_of_separation_J_per_m2": 1.66, "shortest_distance_across_A": 1.92, "interface_dipole_eV": -1.99, "alignment": "straddling (type I), with the lower conduction edge in NiFe₂O₄ and the higher valence edge in NiFe₂O₄"}, "standard_errors": {}, "definitions": {"valence_offset_eV": "The film's valence edge less the substrate's.", "conduction_offset_eV": "The film's conduction edge less the substrate's.", "work_of_separation_J_per_m2": "The energy to part the interface into two relaxed slabs, with the film still strained.", "shortest_distance_across_A": "The shortest distance between an atom of the substrate and one of the film.", "interface_dipole_eV": "How far joining raises the film's levels against the substrate's, from where a common vacuum level puts them."}, "search": ["the learned potential PET-MAD, with D3's dispersion, relaxed 32 placings, and has a work of separation of 1.55 J/m² for this one", "NiFe₂O₄ ends, before relaxing and in one cell of its face, in FeO₂, Ni₂Fe₂O₄ at 1.5 Å, Fe₂O₄ at 3.0 Å (the cut goes through a plane of Fe₂O₄, and leaves it partly filled, with FeO₂)", "ThO₂ ends, before relaxing and in one cell of its face, in ThO₂, ThO₂ at 2.0 Å", "NiFe₂O₄'s indices are on its ordered cell's axes, and its (100) is the (110) face of its parent spinel", "the potential has no spin, and was given Mg in place of Ni and Ga in place of Fe"], "other_endings": [], "bonding": "shortest distance across 1.92 Å (O–Fe, the film's atom first); contacts within 1.17 times their covalent radii and 0.7 Å of both atoms' shortest: O–Fe 4.1 per nm² at 1.92–1.95 Å, Th–O 4.1 per nm² at 2.36–2.37 Å", "magnetism": ["bulk NiFe₂O₄ is ferrimagnetic, with 1.5 µB on Ni, 4.0 µB on Fe and 3.8 µB on Fe (opposed) and 2.0 µB for each formula unit, which came lowest from 7 collinear starts in VASP's r²SCAN before it was relaxed, by 57 meV for each magnetic atom; longer and non-collinear orders weren't tried, and the real crystal's may differ", "in our DFT code's spheres, which differ from VASP's, its magnetic atoms nearest the interface have 3.7 µB on Fe, against 3.4 µB on Fe at the bare face; inside the slab they have 3.5 to 3.8 µB on Fe and 1.6 µB on Ni", "with spins started as in the bulk, the joined cell has 32.0 µB, and its parts 32.0"], "moments_of_the_structures_atoms_bohr_magnetons": [0.06, 3.33, 0.25, 1.54, 1.54, -3.25, -3.5, 0.04, 0.06, 0.04, 0.06, 0.04, 0.11, 3.68, 3.72, -0.02, 0.1, 1.55, 1.55, -3.53, -3.49, 0.12, 0.06, 0.12, 0.06, 0.04, 0.04, 3.8, 3.8, 0.04, 0.02, 1.55, 1.55, -3.53, -3.53, 0.1, 0.11, 0.1, 0.11, 0.04, 0.04, 3.81, 3.81, 0.04, 0.04, 1.55, 1.55, -3.53, -3.53, 0.11, 0.1, 0.11, 0.1, 0.04, 0.04, 3.81, 3.81, 0.04, 0.04, 1.55, 1.55, -3.53, -3.53, 0.11, 0.1, 0.11, 0.1, 0.04, 0.04, 3.81, 3.81, 0.04, 0.04, 1.55, 1.55, -3.52, -3.53, 0.1, 0.11, 0.1, 0.11, 0.02, 0.05, 3.8, 3.8, 0.04, 0.04, 1.54, 1.54, -3.52, -3.5, 0.08, 0.06, 0.06, 0.06, 0.09, -0.0, 3.75, 3.68, 0.13, 0.04, 1.51, 1.47, -3.31, -3.5, 0.04, 0.02, 0.03, -0.02, 0.2, 3.69, -0.01, -0.0, -0.0, -0.0, -0.0, 0.0, 0.0, -0.0, -0.0, 0.0, 0.0, 0.0, 0.0, -0.0, 0.0, 0.0, -0.0, 0.0, 0.0, 0.0, 0.0, 0.0, 0.0, 0.0, 0.0, 0.0, 0.0, 0.0, 0.01, 0.0, 0.0, -0.0, 0.0, 0.0, -0.0, 0.0, 0.0, -0.0, 0.0, 0.0, -0.0, 0.0, 0.0, 0.0, 0.0, 0.0, -0.0, 0.0, 0.0, 0.0, 0.0, 0.0, 0.0, 0.0, 0.0, 0.0, 0.0, 0.0, 0.0, 0.14, 0.2], "structure": {"cell_A": [[5.865, 0.0, 0.0], [0.0, 8.24, 0.0], [0.0, 0.0, 56.0]], "symbols": "O Fe O Ni Ni Fe Fe O O O O O O Fe Fe O O Ni Ni Fe Fe O O O O O O Fe Fe O O Ni Ni Fe Fe O O O O O O Fe Fe O O Ni Ni Fe Fe O O O O O O Fe Fe O O Ni Ni Fe Fe O O O O O O Fe Fe O O Ni Ni Fe Fe O O O O O O Fe Fe O O Ni Ni Fe Fe O O O O O O Fe Fe O O Ni Ni Fe Fe O O O O O Fe O Th O O Th O O Th O O Th O O Th O O Th O O Th O O Th O O Th O O Th O O Th O O Th O O Th O O Th O O Th O O Th O O Th O O Th O O Th O O Th O O", "substrate_atoms": 112, "positions_from_the_learned_potential_A": [[1.46, 0.15, 6.93], [1.47, 1.89, 7.17], [1.47, 3.67, 7.02], [2.81, 4.22, 8.44], [0.12, 4.22, 8.44], [4.4, 1.18, 8.87], [1.46, 7.28, 8.41], [2.94, 6.17, 8.52], [2.91, 2.11, 8.52], [5.85, 6.17, 8.52], [0.02, 2.11, 8.52], [4.4, 4.18, 9.75], [1.46, 4.0, 9.92], [4.4, 6.18, 9.75], [1.46, 2.09, 10.03], [4.4, 8.12, 10.05], [1.47, 0.17, 9.99], [0.02, 8.2, 11.43], [2.91, 8.2, 11.43], [1.47, 5.12, 11.41], [4.4, 3.23, 11.37], [0.06, 2.06, 11.42], [5.75, 6.16, 11.41], [2.88, 2.06, 11.42], [3.04, 6.16, 11.41], [1.47, 0.07, 12.82], [4.4, 8.17, 12.82], [1.47, 2.06, 12.87], [4.4, 6.18, 12.87], [1.47, 4.05, 12.93], [4.4, 4.19, 12.93], [2.93, 4.12, 14.34], [5.87, 4.12, 14.34], [4.4, 1.01, 14.34], [1.47, 7.23, 14.34], [3.01, 6.16, 14.34], [2.85, 2.08, 14.34], [5.79, 6.16, 14.34], [0.08, 2.08, 14.34], [4.4, 4.19, 15.75], [1.47, 4.05, 15.75], [4.4, 6.18, 15.81], [1.47, 2.06, 15.81], [4.4, 8.17, 15.86], [1.47, 0.07, 15.86], [0.0, 0.0, 17.27], [2.93, 0.0, 17.27], [1.47, 5.13, 17.27], [4.4, 3.11, 17.27], [0.08, 2.04, 17.27], [5.79, 6.2, 17.27], [2.85, 2.04, 17.27], [3.01, 6.2, 17.27], [1.47, 0.07, 18.68], [4.4, 8.17, 18.68], [1.47, 2.06, 18.74], [4.4, 6.18, 18.74], [1.47, 4.05, 18.8], [4.4, 4.19, 18.8], [2.93, 4.12, 20.2], [0.0, 4.12, 20.2], [4.4, 1.01, 20.2], [1.47, 7.23, 20.2], [3.01, 6.16, 20.2], [2.85, 2.08, 20.2], [5.79, 6.16, 20.2], [0.08, 2.08, 20.2], [4.4, 4.19, 21.61], [1.47, 4.05, 21.61], [4.4, 6.18, 21.67], [1.47, 2.06, 21.67], [4.4, 8.17, 21.73], [1.47, 0.07, 21.73], [0.0, 0.0, 23.14], [2.93, 0.0, 23.14], [1.47, 5.13, 23.14], [4.4, 3.11, 23.14], [0.08, 2.04, 23.14], [5.79, 6.2, 23.14], [2.85, 2.04, 23.14], [3.01, 6.2, 23.14], [1.47, 0.07, 24.54], [4.4, 8.17, 24.54], [1.47, 2.06, 24.6], [4.4, 6.18, 24.6], [1.47, 4.05, 24.66], [4.4, 4.19, 24.66], [2.94, 4.09, 26.03], [5.85, 4.09, 26.03], [4.41, 1.01, 26.04], [1.46, 7.32, 26.07], [2.99, 6.18, 26.07], [2.83, 2.04, 26.1], [5.8, 6.17, 26.1], [0.11, 2.05, 26.07], [4.39, 4.25, 27.46], [1.46, 4.01, 27.44], [4.37, 6.17, 27.54], [1.47, 2.08, 27.7], [4.43, 8.12, 27.52], [1.45, 0.06, 27.69], [5.74, 0.1, 28.99], [3.06, 0.05, 28.87], [1.47, 5.41, 28.54], [4.41, 3.12, 28.96], [0.03, 2.04, 28.94], [5.8, 6.23, 28.99], [2.89, 2.03, 29.03], [2.96, 6.26, 28.94], [4.37, 7.88, 30.43], [4.93, 6.02, 30.75], [4.32, 4.24, 30.44], [5.73, 1.87, 48.96], [1.19, 8.06, 49.07], [4.4, 8.06, 49.07], [2.8, 8.05, 47.43], [4.26, 1.87, 47.26], [1.32, 1.87, 47.26], [5.73, 1.88, 45.31], [1.31, 8.05, 45.35], [4.29, 8.05, 45.35], [2.79, 8.05, 43.47], [4.23, 1.87, 43.47], [1.35, 1.87, 43.48], [5.73, 1.87, 41.58], [1.3, 8.05, 41.58], [4.28, 8.05, 41.58], [2.79, 8.05, 39.69], [4.23, 1.87, 39.69], [1.35, 1.87, 39.69], [5.73, 1.87, 37.8], [1.3, 8.05, 37.8], [4.28, 8.05, 37.8], [2.8, 8.05, 35.92], [4.24, 1.88, 35.93], [1.36, 1.88, 35.9], [5.8, 1.89, 33.95], [1.4, 7.97, 34.03], [4.37, 8.08, 34.05], [2.92, 8.24, 32.24], [4.16, 1.9, 32.34], [1.5, 1.85, 32.25], [5.73, 5.99, 48.96], [1.19, 3.94, 49.07], [4.4, 3.94, 49.07], [2.8, 3.93, 47.43], [4.26, 5.99, 47.26], [1.32, 5.99, 47.26], [5.73, 6.0, 45.31], [1.31, 3.93, 45.35], [4.29, 3.93, 45.35], [2.79, 3.93, 43.47], [4.23, 5.99, 43.47], [1.35, 5.99, 43.48], [5.73, 5.99, 41.58], [1.3, 3.93, 41.58], [4.28, 3.93, 41.58], [2.79, 3.93, 39.69], [4.23, 5.99, 39.69], [1.35, 5.99, 39.69], [5.73, 5.99, 37.8], [1.3, 3.93, 37.8], [4.28, 3.93, 37.8], [2.8, 3.94, 35.92], [4.19, 6.0, 35.92], [1.3, 5.99, 35.95], [5.69, 5.99, 33.96], [1.38, 4.0, 34.01], [4.35, 3.92, 34.04], [2.87, 3.76, 32.2], [3.75, 6.0, 32.38], [0.63, 5.98, 31.82]], "relaxed_positions_A": [[1.46, 0.15, 6.93], [1.47, 1.89, 7.17], [1.47, 3.67, 7.02], [2.81, 4.22, 8.44], [0.12, 4.22, 8.44], [4.4, 1.18, 8.87], [1.46, 7.28, 8.41], [2.94, 6.17, 8.52], [2.91, 2.11, 8.52], [5.85, 6.17, 8.52], [0.02, 2.11, 8.52], [4.4, 4.18, 9.75], [1.46, 4.0, 9.92], [4.4, 6.18, 9.75], [1.46, 2.09, 10.03], [4.4, 8.12, 10.05], [1.47, 0.17, 9.99], [0.02, 8.2, 11.43], [2.91, 8.2, 11.43], [1.47, 5.12, 11.41], [4.4, 3.23, 11.37], [0.06, 2.06, 11.42], [5.75, 6.16, 11.41], [2.88, 2.06, 11.42], [3.04, 6.16, 11.41], [1.47, 0.07, 12.82], [4.4, 8.17, 12.82], [1.47, 2.06, 12.87], [4.4, 6.18, 12.87], [1.47, 4.05, 12.93], [4.4, 4.19, 12.93], [2.93, 4.12, 14.34], [5.87, 4.12, 14.34], [4.4, 1.01, 14.34], [1.47, 7.23, 14.34], [3.01, 6.16, 14.34], [2.85, 2.08, 14.34], [5.79, 6.16, 14.34], [0.08, 2.08, 14.34], [4.4, 4.19, 15.75], [1.47, 4.05, 15.75], [4.4, 6.18, 15.81], [1.47, 2.06, 15.81], [4.4, 8.17, 15.86], [1.47, 0.07, 15.86], [0.0, 0.0, 17.27], [2.93, 0.0, 17.27], [1.47, 5.13, 17.27], [4.4, 3.11, 17.27], [0.08, 2.04, 17.27], [5.79, 6.2, 17.27], [2.85, 2.04, 17.27], [3.01, 6.2, 17.27], [1.47, 0.07, 18.68], [4.4, 8.17, 18.68], [1.47, 2.06, 18.74], [4.4, 6.18, 18.74], [1.47, 4.05, 18.8], [4.4, 4.19, 18.8], [2.93, 4.12, 20.2], [0.0, 4.12, 20.2], [4.4, 1.01, 20.2], [1.47, 7.23, 20.2], [3.01, 6.16, 20.2], [2.85, 2.08, 20.2], [5.79, 6.16, 20.2], [0.08, 2.08, 20.2], [4.4, 4.19, 21.61], [1.47, 4.05, 21.61], [4.4, 6.18, 21.67], [1.47, 2.06, 21.67], [4.4, 8.17, 21.73], [1.47, 0.07, 21.73], [0.0, 0.0, 23.14], [2.93, 0.0, 23.14], [1.47, 5.13, 23.14], [4.4, 3.11, 23.14], [0.08, 2.04, 23.14], [5.79, 6.2, 23.14], [2.85, 2.04, 23.14], [3.01, 6.2, 23.14], [1.47, 0.07, 24.54], [4.4, 8.17, 24.54], [1.47, 2.06, 24.6], [4.4, 6.18, 24.6], [1.47, 4.05, 24.66], [4.4, 4.19, 24.66], [2.94, 4.08, 26.05], [5.86, 4.08, 26.05], [4.41, 1.04, 26.04], [1.45, 7.26, 26.06], [2.98, 6.15, 26.07], [2.84, 2.06, 26.07], [5.8, 6.14, 26.09], [0.1, 2.06, 26.05], [4.4, 4.17, 27.47], [1.47, 3.98, 27.45], [4.36, 6.12, 27.58], [1.47, 2.04, 27.72], [4.43, 8.14, 27.53], [1.46, 0.03, 27.66], [5.76, 0.05, 28.98], [3.04, 0.01, 28.89], [1.48, 5.41, 28.55], [4.4, 3.05, 29.01], [0.03, 1.99, 28.95], [5.8, 6.25, 28.98], [2.9, 1.96, 29.04], [2.99, 6.26, 28.95], [4.39, 7.96, 30.41], [4.97, 6.02, 30.77], [4.32, 4.24, 30.43], [5.74, 1.91, 48.98], [1.2, 8.1, 49.1], [4.4, 8.1, 49.1], [2.8, 8.09, 47.45], [4.26, 1.91, 47.29], [1.33, 1.91, 47.28], [5.73, 1.92, 45.34], [1.31, 8.09, 45.38], [4.29, 8.09, 45.38], [2.8, 8.09, 43.5], [4.24, 1.91, 43.5], [1.36, 1.91, 43.5], [5.73, 1.91, 41.61], [1.31, 8.09, 41.61], [4.29, 8.09, 41.61], [2.8, 8.09, 39.71], [4.24, 1.91, 39.72], [1.36, 1.91, 39.72], [5.73, 1.91, 37.82], [1.31, 8.09, 37.83], [4.29, 8.09, 37.83], [2.8, 8.09, 35.93], [4.25, 1.92, 35.93], [1.35, 1.9, 35.89], [5.75, 1.93, 33.95], [1.39, 8.01, 33.98], [4.34, 8.12, 34.02], [2.89, 8.3, 32.2], [4.1, 1.96, 32.33], [1.45, 1.93, 32.22], [5.74, 6.03, 48.98], [1.2, 3.98, 49.1], [4.4, 3.98, 49.1], [2.8, 3.97, 47.45], [4.26, 6.03, 47.29], [1.33, 6.03, 47.28], [5.73, 6.04, 45.34], [1.31, 3.97, 45.38], [4.29, 3.97, 45.38], [2.8, 3.97, 43.5], [4.24, 6.03, 43.5], [1.36, 6.03, 43.5], [5.73, 6.03, 41.61], [1.31, 3.97, 41.61], [4.29, 3.97, 41.61], [2.8, 3.97, 39.71], [4.24, 6.03, 39.72], [1.36, 6.03, 39.72], [5.73, 6.03, 37.82], [1.31, 3.97, 37.83], [4.29, 3.97, 37.83], [2.81, 3.97, 35.94], [4.22, 6.04, 35.92], [1.31, 6.04, 35.93], [5.7, 6.03, 34.0], [1.35, 4.04, 34.02], [4.3, 3.99, 34.03], [2.8, 3.84, 32.2], [3.79, 6.07, 32.33], [0.71, 5.91, 31.81]], "largest_force_eV_per_A": 0.057}, "notes_on_the_results": {"warnings": ["NiFe₂O₄'s bare levels, and so the dipole, are those of its partly filled plane, and may be far from a real surface's. So may the line-up, where the crystals hardly bond.", "The slab of ThO₂ carries a field, by which its levels are put 0.13 eV lower at the interface than in its middle. The values are less sure for that.", "In the slab of ThO₂, the elements' potentials have shifted from the bulk's by amounts that differ by 0.31 eV, and their mean places its edges."]}, "run_times": ["structure search with the learned potential PET-MAD and D3 (172 atoms): 355 s on 16 vCPUs (AMD EPYC).", "r²SCAN+rVV10 potentials and edges of a bulk crystal in our DFT code, 2 runs (3 to 14 atoms): 4 to 14 s each on 16 vCPUs (AMD EPYC).", "HSE06 band edges of a bulk crystal in our DFT code, 2 runs (3 to 14 atoms): 6 to 34 s each on 16 vCPUs (AMD EPYC).", "r²SCAN+rVV10 relaxation of a slab in our DFT code, 3 runs (60 to 172 atoms): 151 to 2,973 s each on 16 vCPUs (Intel Xeon).", "r²SCAN+rVV10 single point of a slab in our DFT code (172 atoms): 765 s on 60 vCPUs (Intel Xeon).", "r²SCAN+rVV10 single point of a slab in our DFT code, 2 runs (60 to 112 atoms): 93 to 331 s each on 16 vCPUs (Intel Xeon)."]}